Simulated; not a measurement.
{"subject": "Diffusion of the Al vacancy along the coincidence interface of Al3Sc(111) with N-terminated wurtzite AlN(000-1)", "series": ["Vacancies, alone or with a guest, diffusing along the coincidence interface of Al3Sc(111) with N-terminated wurtzite AlN(000-1), in which the moving element changes", "Diffusion of the Al vacancy along interfaces of Al3Sc (L12), in which the liner or cap changes"], "method": "Plane-wave PAW r²SCAN, at a cutoff of 510 eV, with no spin–orbit coupling, zero-point energy, tunnelling or entropy. The periodic cell has 212 sites and one defect, 11.6 Å from its images. Its size is fixed, as are the atoms at its second interface, 16.5 Å away through the Al3Sc and 10.2 Å on the other side. The perfect crystal's cell has 108 sites, and meshes that are about as dense. A learned potential proposed the defect's forms and the hops between them, some of several atoms at once, from 4.5 Å into the Al3Sc, where heights are negative, to 1.0 Å beyond the interface. Any Al site of the AlN in that zone counted as the wire's do. An optimiser of ours then relaxed on r²SCAN's forces the forms that might be lowest, and the forms and saddles of the lowest routes, aiming at 0.03 eV/Å, on 4 k-points and with a Gaussian smearing of 0.25 eV. Those runs had no spin. Hops in which atoms pass from site to site in a ring round the cell, or that take an antisite about half its width from the rest of the defect, were left out. Each relaxed hop was traced from end to end, in steps that move no atom by more than about 1 Å, so a short one may have no points but its ends and its top. No frequencies were calculated. Each energy is a single point on 20 k-points, with a search for lower electronic states, extrapolated from a smearing of 0.15 eV. There the program solves a few k-points and interpolates to the rest, and the search's trials take a coarser mesh. The other methods are such single points on r²SCAN's deciding structures, on 20 k-points, scaled to their own volume of Al3Sc: PBEsol (480 eV, lengths × 0.9961) and RPBE (480 eV, lengths × 1.0128). Lengths, charges and moments are r²SCAN's. A route is a chain of hops that carries the defect on without end, at least partly along the named direction, and its migration barrier is its highest point over that defect's lowest form. Either element could hop into the vacancy, making antisites near it (up to three in the search's starts), so the defect is any such group that lacks one Al atom, and it travels whole. Routes that need a second vacancy are left out. The clean interface has the crystal's composition, and a strongly bound defect may mean that a real one doesn't. Each migration barrier counts from the lowest state in its own cell, so where the interface binds the mover it can have a higher one than the crystal and still carry more.", "known_errors": "In random cases without a gap, a second search, twice as hard and on another potential, changed the easiest direction's value by 0.03 eV on average (2% of the mean value), and by over 0.1 eV in 4 of 32, and the other direction's by 0.02 eV on average (1% of the mean value), and by over 0.1 eV in 3 of 32. In tests, mostly of metals' grain boundaries, a new search in a cell of about twice the area changed the easiest direction's value by 0.15 eV on average (8% of the mean value), and by over 0.1 eV in 7 of 12, and the other direction's by 0.13 eV on average (6% of the mean value), and by over 0.1 eV in 3 of 11. One ordered boundary or interface at 0 K isn't a real one, which is more disordered and has many routes. ", "lab_check": "This sort missed its lab check, of activation energies along wires' interfaces. Differences between liners or caps were off by 0.39 eV, or 128% of their measured size. Real liners and caps are often amorphous, and ours are crystals.", "clean_interface": {"method": "r²SCAN", "surface_cells_of_wire_and_partner": [4, 13], "angle_between_their_shortest_lattice_vectors_deg": 13.9, "wire_strain_percent": 0, "partner_principal_strains_percent": [3.2, 3.2], "wire_thickness_A": 16.5, "partner_thickness_A": 10.2, "wire_atoms_in_a_full_layer": 16, "wire_atoms_added_at_the_interface": 12, "wires_outer_layers": [{"atoms": 13, "spacing_from_the_partners_first_layer_A": 1.99}], "pairs_across_the_interface": {"Al-Al": {"shortest_A": 2.93}, "Al-N": {"shortest_A": 1.93, "within_2.3_A": {"pairs_per_nm2": 7.8, "mean_A": 1.95}}, "Sc-Al": {"shortest_A": 3.04, "within_3.49_A": {"pairs_per_nm2": 10.4, "mean_A": 3.22}}, "Sc-N": {"shortest_A": 2.09, "within_2.89_A": {"pairs_per_nm2": 3.5, "mean_A": 2.11}}}, "work_of_separation_J_m2": 3.52, "parted_face": "The faces keep the interface's own arrangement or number of atoms, so they aren't both perfect.", "work_of_adhesion_against_a_perfect_face_J_m2": 3.15, "work_of_parting_one_layer_within_the_wire_J_m2": 1.97, "found_by": "learned potentials' searches over translations and the number of the wire's formula units, with the lowest forms relaxed in r²SCAN. The orientation and termination were chosen, and the interface was kept sharp.", "antisites": "Unlike atoms of the wire have changed places beside the clean interface, so some may lie on the other element's sites. Sites here are named by their atoms in the clean cell. So a guest or vacancy in such an atom's place is really on the other sublattice, and its binding includes that antisite's removal, while the other element in its place restores the crystal's order."}, "in_the_perfect_crystal": [{"defect": "the Al vacancy", "searched": {"PET-MAD": {"starts": 78, "forms": 46, "paths": 24}, "r²SCAN": {"forms": 7, "paths": 1}}, "forms": [{"form": "A", "emptiest_Al_site_before_it_was_emptied": {"neighbours_A": {"Sc": [2.89, 2.89, 2.89, 2.89], "Al": [2.89, 2.89, 2.89, 2.89, 2.89, 2.89, 2.89, 2.89]}, "next_atom_beyond_those_A": 4.09, "Voronoi_volume_A3": 17.1}, "nearest_atom_to_that_site_now_A": 2.86, "over_the_lowest_form_eV": {"r²SCAN": 0.0}}, {"form": "B", "antisites": ["Sc on Al, 2.9 Å from the empty site"], "element_of_the_empty_site": "Sc", "emptiest_Sc_site_before_it_was_emptied": {"neighbours_A": {"Al": [2.89, 2.89, 2.89, 2.89, 2.89, 2.89, 2.89, 2.89, 2.89, 2.89, 2.89, 2.89]}, "next_atom_beyond_those_A": 4.09, "Voronoi_volume_A3": 17.1}, "nearest_atom_to_that_site_now_A": 2.6, "over_the_lowest_form_eV": {"r²SCAN": 1.49}}, {"form": "C", "antisites": ["Sc on Al, 5.0 Å from the empty site"], "element_of_the_empty_site": "Sc", "emptiest_Sc_site_before_it_was_emptied": {"neighbours_A": {"Al": [2.89, 2.89, 2.89, 2.89, 2.89, 2.89, 2.89, 2.89, 2.89, 2.89, 2.89, 2.89]}, "next_atom_beyond_those_A": 4.09, "Voronoi_volume_A3": 17.1}, "nearest_atom_to_that_site_now_A": 2.8, "over_the_lowest_form_eV": {"r²SCAN": 1.73}}, {"form": "D", "antisites": ["Al on Sc, 2.9 Å from the empty site", "Sc on Al, 5.8 Å from the empty site"], "element_of_the_empty_site": "Al", "emptiest_Al_site_before_it_was_emptied": {"neighbours_A": {"Sc": [2.89, 2.89, 2.89, 2.89], "Al": [2.89, 2.89, 2.89, 2.89, 2.89, 2.89, 2.89, 2.89]}, "next_atom_beyond_those_A": 4.09, "Voronoi_volume_A3": 17.1}, "nearest_atom_to_that_site_now_A": 2.59, "over_the_lowest_form_eV": {"r²SCAN": 2.69}}, {"form": "E", "antisites": ["Al on Sc, 2.9 Å from the empty site", "Sc on Al, 2.9 Å from the empty site"], "element_of_the_empty_site": "Al", "emptiest_Al_site_before_it_was_emptied": {"neighbours_A": {"Sc": [2.89, 2.89, 2.89, 2.89], "Al": [2.89, 2.89, 2.89, 2.89, 2.89, 2.89, 2.89, 2.89]}, "next_atom_beyond_those_A": 4.09, "Voronoi_volume_A3": 17.1}, "nearest_atom_to_that_site_now_A": 2.3, "over_the_lowest_form_eV": {"r²SCAN": 2.73}}, {"form": "F", "antisites": ["Al on Sc, 2.9 Å from the empty site", "Sc on Al, 4.1 Å from the empty site"], "element_of_the_empty_site": "Al", "emptiest_Al_site_before_it_was_emptied": {"neighbours_A": {"Sc": [2.89, 2.89, 2.89, 2.89], "Al": [2.89, 2.89, 2.89, 2.89, 2.89, 2.89, 2.89, 2.89]}, "next_atom_beyond_those_A": 4.09, "Voronoi_volume_A3": 17.1}, "nearest_atom_to_that_site_now_A": 2.45, "over_the_lowest_form_eV": {"r²SCAN": 2.78}}, {"form": "G", "antisites": ["Al on Sc, 2.9 Å from the empty site", "Sc on Al, 5.0 Å from the empty site"], "element_of_the_empty_site": "Al", "emptiest_Al_site_before_it_was_emptied": {"neighbours_A": {"Sc": [2.89, 2.89, 2.89, 2.89], "Al": [2.89, 2.89, 2.89, 2.89, 2.89, 2.89, 2.89, 2.89]}, "next_atom_beyond_those_A": 4.09, "Voronoi_volume_A3": 17.1}, "nearest_atom_to_that_site_now_A": 2.51, "over_the_lowest_form_eV": {"r²SCAN": 2.91}}], "main_hops": [{"hop": 1, "between_forms": ["A", "A"], "atoms_that_move_A": [["Al", 2.83]], "Al_at_the_top": {"neighbours_A": {"Al": [2.54, 2.54, 2.95, 2.95], "Sc": [2.77, 2.77]}, "next_atom_beyond_those_A": 3.44, "Voronoi_volume_A3": 21.6, "Bader_charge_e": -0.72}, "top_over_its_two_ends_eV": {"r²SCAN": [1.05, 1.05]}, "top_over_the_lowest_form_eV": {"r²SCAN": 1.05}}], "lowest_route_in_any_direction": {"hops_in_a_repeat": 2, "repeat_A": 4.09, "highest_hop": 1, "migration_barrier_eV": {"r²SCAN": 1.05, "PBEsol": 0.99, "RPBE": 0.91}}}], "at_the_interface": [{"defect": "the Al vacancy", "searched": {"PET-MAD": {"starts": 803, "forms": 274, "paths": 189}, "r²SCAN": {"forms": 13, "paths": 7, "further_tops_looked_at": 1}}, "forms": [{"form": "A", "emptiest_Al_site_before_it_was_emptied": {"height_A": -3.43, "neighbours_A": {"Al": [2.69, 2.78, 2.79, 2.87, 2.89, 2.99, 3.22], "Sc": [2.72, 2.77, 3.12, 3.44]}, "next_atom_beyond_those_A": 3.89, "Voronoi_volume_A3": 18.3}, "nearest_atom_to_that_site_now_A": 2.22, "over_the_lowest_form_eV": {"r²SCAN": 0.0}}, {"form": "B", "emptiest_Al_site_before_it_was_emptied": {"height_A": -3.42, "neighbours_A": {"Al": [2.69, 2.78, 2.79, 2.87, 2.89, 2.99, 3.18], "Sc": [2.72, 2.77, 3.12, 3.44]}, "next_atom_beyond_those_A": 3.89, "Voronoi_volume_A3": 18.3}, "nearest_atom_to_that_site_now_A": 2.23, "over_the_lowest_form_eV": {"r²SCAN": 0.03}}, {"form": "C", "emptiest_Al_site_before_it_was_emptied": {"height_A": -3.42, "neighbours_A": {"Al": [2.68, 2.78, 2.8, 2.86, 2.89, 2.99, 3.18], "Sc": [2.72, 2.77, 3.12, 3.45]}, "next_atom_beyond_those_A": 3.9, "Voronoi_volume_A3": 18.3}, "nearest_atom_to_that_site_now_A": 2.25, "over_the_lowest_form_eV": {"r²SCAN": 0.05}}, {"form": "D", "antisites": ["Sc on Al, 4.6 Å from the empty site"], "atoms_between_sites": ["Al"], "element_of_the_empty_site": "Al", "emptiest_Al_site_before_it_was_emptied": {"height_A": -3.42, "neighbours_A": {"Al": [2.68, 2.78, 2.8, 2.86, 2.89, 2.99, 3.18], "Sc": [2.72, 2.77, 3.12, 3.45]}, "next_atom_beyond_those_A": 3.9, "Voronoi_volume_A3": 18.3}, "nearest_atom_to_that_site_now_A": 2.25, "over_the_lowest_form_eV": {"r²SCAN": 0.07}}, {"form": "E", "emptiest_Al_site_before_it_was_emptied": {"height_A": -3.31, "neighbours_A": {"Al": [2.65, 2.69, 2.79, 2.79, 2.84, 2.91, 3.14], "Sc": [2.98, 2.99, 3.02, 3.33]}, "next_atom_beyond_those_A": 3.95, "Voronoi_volume_A3": 18.1}, "nearest_atom_to_that_site_now_A": 1.87, "host_atoms_well_off_their_sites": 1, "over_the_lowest_form_eV": {"r²SCAN": 0.13}}, {"form": "F", "antisites": ["Al on Sc, 3.0 Å from the empty site", "Sc on Al, 2.6 Å from the empty site"], "element_of_the_empty_site": "Al", "emptiest_Al_site_before_it_was_emptied": {"height_A": -3.31, "neighbours_A": {"Al": [2.65, 2.69, 2.79, 2.79, 2.84, 2.91, 3.14], "Sc": [2.98, 2.99, 3.02, 3.33]}, "next_atom_beyond_those_A": 3.95, "Voronoi_volume_A3": 18.1}, "nearest_atom_to_that_site_now_A": 2.19, "over_the_lowest_form_eV": {"r²SCAN": 0.13}}, {"form": "G", "emptiest_Al_site_before_it_was_emptied": {"height_A": -3.31, "neighbours_A": {"Al": [2.64, 2.68, 2.78, 2.79, 2.84, 2.91, 3.15], "Sc": [2.99, 2.99, 3.03, 3.33]}, "next_atom_beyond_those_A": 3.94, "Voronoi_volume_A3": 18.1}, "nearest_atom_to_that_site_now_A": 1.89, "host_atoms_well_off_their_sites": 1, "over_the_lowest_form_eV": {"r²SCAN": 0.14}}, {"form": "H", "emptiest_Al_site_before_it_was_emptied": {"height_A": -3.21, "neighbours_A": {"Al": [2.69, 2.87, 2.88, 2.88, 2.92, 2.93, 2.93, 3.02, 3.14], "Sc": [2.84, 2.94, 2.96]}, "next_atom_beyond_those_A": 4.05, "Voronoi_volume_A3": 17.4}, "nearest_atom_to_that_site_now_A": 2.56, "over_the_lowest_form_eV": {"r²SCAN": 0.44}}, {"form": "I", "emptiest_Al_site_before_it_was_emptied": {"height_A": -3.2, "neighbours_A": {"Al": [2.69, 2.86, 2.88, 2.88, 2.93, 2.93, 2.94, 2.99, 3.15], "Sc": [2.85, 2.94, 2.97]}, "next_atom_beyond_those_A": 4.04, "Voronoi_volume_A3": 17.4}, "nearest_atom_to_that_site_now_A": 2.57, "over_the_lowest_form_eV": {"r²SCAN": 0.45}}, {"form": "J", "emptiest_Al_site_before_it_was_emptied": {"height_A": -3.2, "neighbours_A": {"Al": [2.69, 2.87, 2.88, 2.88, 2.91, 2.94, 2.94, 3.01, 3.15], "Sc": [2.85, 2.94, 2.97]}, "next_atom_beyond_those_A": 4.06, "Voronoi_volume_A3": 17.4}, "nearest_atom_to_that_site_now_A": 2.56, "over_the_lowest_form_eV": {"r²SCAN": 0.45}}], "main_hops": [{"hop": 1, "between_forms": ["A", "C"], "atoms_that_move_A": [["Al", 2.57], ["Al", 2.57]], "Al_at_the_top": {"height_A": -3.32, "neighbours_A": {"Al": [2.72, 2.8, 2.81, 2.81, 2.89], "Sc": [2.78, 2.85, 3.02]}, "next_atom_beyond_those_A": 3.47, "Voronoi_volume_A3": 19.5}, "top_over_its_two_ends_eV": {"r²SCAN": [0.67, 0.62]}, "top_over_the_lowest_form_eV": {"r²SCAN": 0.67}}, {"hop": 2, "between_forms": ["A", "B"], "atoms_that_move_A": [["Al", 2.57], ["Al", 2.54]], "Al_at_the_top": {"height_A": -3.44, "neighbours_A": {"Al": [2.53, 2.79, 2.82, 3.16, 3.24, 3.25], "Sc": [2.75, 3.06]}, "next_atom_beyond_those_A": 3.39, "Voronoi_volume_A3": 21.3}, "top_over_its_two_ends_eV": {"r²SCAN": [0.68, 0.65]}, "top_over_the_lowest_form_eV": {"r²SCAN": 0.68}}, {"hop": 3, "between_forms": ["A", "H"], "atoms_that_move_A": [["Al", 2.65]], "Al_at_the_top": {"height_A": -3.02, "neighbours_A": {"Al": [2.66, 2.72, 2.91], "Sc": [2.79, 2.83, 2.88]}, "next_atom_beyond_those_A": 3.23, "Voronoi_volume_A3": 21.7, "Bader_charge_e": -0.55}, "top_over_its_two_ends_eV": {"r²SCAN": [0.76, 0.32]}, "top_over_the_lowest_form_eV": {"r²SCAN": 0.76}}, {"hop": 4, "between_forms": ["B", "J"], "atoms_that_move_A": [["Al", 2.66]], "Al_at_the_top": {"height_A": -3.03, "neighbours_A": {"Al": [2.66, 2.71, 2.91], "Sc": [2.8, 2.83, 2.87]}, "next_atom_beyond_those_A": 3.23, "Voronoi_volume_A3": 21.7, "Bader_charge_e": -0.53}, "top_over_its_two_ends_eV": {"r²SCAN": [0.75, 0.33]}, "top_over_the_lowest_form_eV": {"r²SCAN": 0.78}}, {"hop": 5, "between_forms": ["C", "I"], "atoms_that_move_A": [["Al", 2.64]], "Al_at_the_top": {"height_A": -3.02, "neighbours_A": {"Al": [2.67, 2.71, 2.9], "Sc": [2.8, 2.83, 2.87]}, "next_atom_beyond_those_A": 3.24, "Voronoi_volume_A3": 21.7, "Bader_charge_e": -0.53}, "top_over_its_two_ends_eV": {"r²SCAN": [0.73, 0.33]}, "top_over_the_lowest_form_eV": {"r²SCAN": 0.78}}, {"hop": 6, "between_forms": ["H", "I"], "atoms_that_move_A": [["Al", 2.84]], "Al_at_the_top": {"height_A": -3.16, "neighbours_A": {"Al": [2.57, 2.69, 2.79, 2.94, 3.06, 3.09, 3.21], "Sc": [2.9, 3.38]}, "next_atom_beyond_those_A": 3.76, "Voronoi_volume_A3": 21.7}, "top_over_its_two_ends_eV": {"r²SCAN": [0.49, 0.48]}, "top_over_the_lowest_form_eV": {"r²SCAN": 0.93}}, {"hop": 7, "between_forms": ["H", "J"], "atoms_that_move_A": [["Al", 2.85]], "Al_at_the_top": {"height_A": -3.19, "neighbours_A": {"Al": [2.57, 2.7, 2.78, 2.97, 3.03, 3.07, 3.16], "Sc": [2.91]}, "next_atom_beyond_those_A": 3.38, "Voronoi_volume_A3": 21.8}, "top_over_its_two_ends_eV": {"r²SCAN": [0.51, 0.5]}, "top_over_the_lowest_form_eV": {"r²SCAN": 0.95}}], "lowest_route_along_[10-1]": {"hops_in_a_repeat": 4, "repeat_A": {"[10-1]": 11.56, "[-12-1]": 0.0}, "highest_hop": 6, "migration_barrier_eV": {"r²SCAN": 0.93, "PBEsol": 0.94, "RPBE": 0.77}}, "lowest_route_along_[-12-1]": {"hops_in_a_repeat": 4, "repeat_A": {"[10-1]": 5.78, "[-12-1]": 10.01}, "highest_hop": 7, "migration_barrier_eV": {"r²SCAN": 0.95, "PBEsol": 0.98, "RPBE": 0.8}}}], "result": {"in the perfect crystal": {"migration_barrier_eV": {"r²SCAN": 1.05, "PBEsol": 0.99, "RPBE": 0.91}}, "along [10-1]": {"migration_barrier_eV": {"r²SCAN": 0.93, "PBEsol": 0.94, "RPBE": 0.77}}, "along [-12-1]": {"migration_barrier_eV": {"r²SCAN": 0.95, "PBEsol": 0.98, "RPBE": 0.8}}, "segregation_energy_eV_negative_if_bound": {"r²SCAN": -0.74, "PBEsol": -0.76, "RPBE": -0.61}, "easiest_top_over_the_lowest_state_in_the_perfect_crystal_eV": {"r²SCAN": 0.18, "PBEsol": 0.18, "RPBE": 0.16}, "easiest_direction_less_the_perfect_crystal_eV": {"r²SCAN": -0.13, "PBEsol": -0.05, "RPBE": -0.13}, "agreement": "In r²SCAN and RPBE the migration barrier is lower along the interface. In PBEsol the difference is within 0.05 eV of zero. They span 0.08 eV, or 62% of the largest.", "with_the_segregation_energy_counted": {"about": "That difference plus the segregation energy is the change in the activation energy of the flux that this defect carries, while it's dilute and in equilibrium with the perfect crystal. A strongly bound one soon fills its sites, and then gains less. Another defect may carry more.", "easiest_direction_less_the_perfect_crystal_eV": {"r²SCAN": -0.87, "PBEsol": -0.81, "RPBE": -0.75}, "agreement": "The methods agree on the sign. In r²SCAN, PBEsol and RPBE that flux has a lower activation energy along the interface. They span 0.12 eV, or 14% of the largest."}, "log10_rates": {"about": "The common logarithm of (kT/h) exp(−E/kT), per second, with that migration barrier as E. The prefactor is assumed, and entropies and correlation are left out, so it may be off by a few powers of ten. It's for a defect that is already there.", "at_100_C": {"easiest direction": {"r²SCAN": 0.3, "PBEsol": 0.2, "RPBE": 2.5, "spread": 2.3}, "perfect crystal": {"r²SCAN": -1.3, "PBEsol": -0.5, "RPBE": 0.6, "spread": 1.9}}, "at_400_C": {"easiest direction": {"r²SCAN": 6.2, "PBEsol": 6.1, "RPBE": 7.4, "spread": 1.3}, "perfect crystal": {"r²SCAN": 5.3, "PBEsol": 5.7, "RPBE": 6.3, "spread": 1.0}}}}, "structures": {"of": "the Al vacancy, at the interface, relaxed in r²SCAN", "cell_A": [[11.5584, 0.0, 0.0], [-5.7792, 10.0099, 0.0], [0.4357, -1.8215, 26.6868]], "interface_at_z_A": 13.34, "symbols": "Sc Sc Sc Sc N N N N N N N N N N N N N Al Al Al Al Al Al Al Al Al Al Al Al Al Al Al Al Al Al Al Al Al Al Al Al Al Sc Sc Sc Sc Sc Sc Sc Sc Sc Sc Sc Sc Sc Sc Sc Sc Sc Sc Sc Sc N N N N N N N N N N N N N N N N N N N N N N N N N N N N N N N N N N N N N N N Sc Sc Sc Al Al Al Al Al Al Al Al Al Al Al Al Al Al Al Al Al Al Al Al Al Al Al Al Al Al Al Al Al Al Al Al Al Al Al Al Al Al Al Al Al Al Al Al Al Al Al Al Al Al Al Al Al Al Al Al Al Al Al Al Al Al Al Al Al Al Al Al Al Al Al Al Al Al Al Al Al Al Al Al Al Al Al Al Al Al Al Al Al Al Al Al Al Al Al Al Al Al Al Al Al Al Al Al Al Al Al", "lowest_form_A": [[6.59, 7.03, 24.88], [9.44, 2.07, 24.97], [0.8, 7.12, 24.88], [3.61, 2.07, 24.88], [-2.54, 3.92, 21.59], [6.77, 6.24, 21.71], [5.93, 3.16, 21.63], [4.52, 8.52, 21.63], [3.68, 5.42, 21.63], [2.84, 2.34, 21.71], [8.09, 0.8, 21.59], [1.43, 7.7, 21.7], [0.59, 4.61, 21.64], [-0.29, 1.55, 21.59], [5.02, 0.04, 21.64], [-1.65, 6.96, 21.65], [1.9, -0.73, 21.65], [2.22, -0.42, 24.78], [-2.12, 7.07, 24.79], [10.94, -0.4, 24.85], [-0.71, 4.6, 24.86], [0.74, 2.11, 24.89], [7.99, 4.53, 24.89], [8.05, -0.42, 24.88], [3.72, 7.06, 24.82], [5.12, -0.43, 24.79], [5.08, 4.54, 24.82], [6.55, 2.02, 24.86], [2.21, 4.63, 24.82], [9.46, 2.09, 21.52], [7.25, 4.42, 22.26], [6.34, 1.36, 22.24], [4.95, 6.73, 22.24], [4.17, 3.67, 22.25], [3.24, 0.52, 22.24], [8.54, -0.99, 22.25], [1.92, 5.88, 22.25], [1.03, 2.83, 22.27], [0.09, -0.24, 22.24], [-0.34, 8.26, 22.24], [-1.17, 5.15, 22.24], [-3.41, 7.49, 22.24], [-2.59, 7.25, 0.59], [0.36, 2.26, 0.6], [3.22, 7.24, 0.59], [6.12, 2.21, 0.59], [0.32, 5.6, 2.94], [3.21, 0.58, 2.94], [6.09, 5.58, 2.94], [9.0, 0.57, 2.94], [3.21, 3.93, 5.35], [0.31, 8.94, 5.31], [8.98, 3.93, 5.36], [6.08, 8.93, 5.29], [6.09, 2.25, 7.72], [3.19, 7.28, 7.73], [0.31, 2.33, 7.7], [-2.63, 7.24, 7.69], [8.84, 0.6, 10.13], [6.2, 5.78, 10.13], [3.14, 0.44, 11.96], [0.34, 5.53, 10.09], [9.47, 2.06, 14.39], [7.26, 4.41, 14.36], [6.41, 1.29, 14.33], [5.01, 6.67, 14.34], [4.14, 3.61, 14.17], [3.25, 0.52, 14.14], [8.59, -1.0, 14.4], [1.92, 5.9, 14.34], [1.0, 2.83, 14.23], [0.13, -0.26, 14.39], [-0.3, 8.25, 14.36], [-1.18, 5.15, 14.35], [-3.42, 7.44, 14.26], [-2.53, 3.87, 16.8], [6.8, 6.2, 16.74], [5.9, 3.11, 16.72], [4.57, 8.47, 16.78], [3.69, 5.39, 16.74], [2.81, 2.32, 16.66], [8.14, 0.8, 16.82], [1.46, 7.71, 16.77], [0.59, 4.62, 16.74], [-0.31, 1.56, 16.79], [5.01, 0.04, 16.73], [-1.65, 6.95, 16.75], [1.94, -0.75, 16.72], [9.47, 2.08, 19.33], [7.22, 4.43, 19.18], [6.32, 1.33, 19.17], [5.01, 6.7, 19.2], [4.13, 3.61, 19.18], [3.23, 0.55, 19.19], [8.55, -1.03, 19.2], [1.9, 5.92, 19.19], [1.07, 2.84, 19.18], [0.14, -0.26, 19.17], [-0.32, 8.25, 19.19], [-1.18, 5.18, 19.18], [-3.43, 7.47, 19.2], [4.42, 3.62, 11.99], [-0.02, 8.39, 12.31], [0.07, -0.57, 12.32], [-1.12, 9.75, 0.55], [0.32, 7.25, 0.53], [-4.0, 9.76, 0.55], [1.76, 4.76, 0.55], [3.23, 2.23, 0.55], [-1.12, 4.76, 0.59], [4.68, 9.75, 0.53], [6.1, 7.22, 0.55], [1.8, 9.74, 0.55], [7.54, 4.72, 0.59], [9.02, 2.23, 0.59], [4.66, 4.72, 0.53], [1.77, 8.09, 2.95], [3.21, 5.59, 2.96], [-1.13, 8.09, 2.94], [4.66, 3.08, 2.96], [6.1, 0.58, 2.95], [1.77, 3.09, 2.95], [-4.02, 8.09, 2.94], [-2.58, 5.59, 2.96], [4.65, 8.08, 2.94], [-1.12, 3.09, 2.97], [0.33, 0.59, 2.94], [7.54, 3.08, 2.97], [4.64, 6.43, 5.34], [6.09, 3.93, 5.35], [1.76, 6.43, 5.33], [7.54, 1.42, 5.33], [3.2, 8.94, 5.33], [4.66, 1.43, 5.32], [-1.13, 6.44, 5.32], [0.32, 3.95, 5.33], [7.52, 6.43, 5.32], [1.76, 1.43, 5.33], [-2.58, 8.93, 5.31], [10.42, 1.42, 5.33], [7.5, 4.76, 7.76], [8.95, 2.26, 7.74], [4.65, 4.75, 7.8], [10.42, -0.2, 7.7], [6.08, 7.32, 7.71], [7.48, -0.24, 7.72], [1.78, 4.77, 7.72], [3.22, 2.19, 7.75], [-1.13, 4.78, 7.72], [4.58, -0.21, 7.72], [0.28, 7.26, 7.68], [1.76, -0.19, 7.67], [-1.17, 3.1, 10.13], [0.44, 0.75, 9.96], [7.43, 3.1, 10.14], [-4.08, 8.39, 10.02], [-2.55, 5.59, 10.15], [4.63, 8.22, 10.06], [5.79, 0.53, 10.12], [2.13, 3.05, 10.1], [1.65, 8.07, 10.05], [3.29, 5.59, 10.15], [-1.32, 8.17, 9.95], [-2.53, 3.87, 14.88], [6.79, 6.19, 14.84], [5.9, 3.11, 14.8], [4.57, 8.46, 14.89], [3.69, 5.37, 14.82], [2.81, 2.33, 14.72], [8.16, 0.78, 14.9], [1.48, 7.71, 14.87], [0.59, 4.63, 14.83], [-0.31, 1.54, 14.86], [5.01, 0.04, 14.81], [-1.63, 6.95, 14.84], [1.95, -0.76, 14.8], [9.48, 2.08, 17.34], [7.22, 4.4, 17.27], [6.33, 1.32, 17.27], [5.02, 6.68, 17.3], [4.13, 3.6, 17.27], [3.24, 0.55, 17.27], [8.57, -1.03, 17.3], [1.91, 5.91, 17.29], [1.05, 2.84, 17.27], [0.15, -0.26, 17.26], [-0.32, 8.24, 17.27], [-1.18, 5.17, 17.27], [-3.42, 7.47, 17.29], [-2.56, 3.99, 19.68], [6.78, 6.22, 19.77], [5.91, 3.13, 19.74], [4.56, 8.49, 19.73], [3.68, 5.41, 19.73], [2.83, 2.34, 19.77], [8.05, 0.73, 19.68], [1.44, 7.7, 19.76], [0.59, 4.63, 19.74], [-0.21, 1.53, 19.68], [5.01, 0.03, 19.74], [-1.64, 6.97, 19.74], [1.91, -0.75, 19.74], [2.95, 8.85, 12.44], [7.43, 4.4, 12.44], [4.78, 6.64, 12.4], [-1.25, 4.97, 12.43], [-3.26, 7.35, 12.31], [6.56, 1.52, 12.4], [0.74, 2.68, 12.3], [9.34, 2.22, 12.46], [1.89, 6.19, 12.41]], "top_of_the_easiest_route_A": [[6.59, 7.03, 24.88], [9.44, 2.07, 24.97], [0.8, 7.12, 24.88], [3.61, 2.07, 24.88], [-2.54, 3.92, 21.59], [6.77, 6.24, 21.71], [5.93, 3.16, 21.63], [4.52, 8.52, 21.63], [3.68, 5.42, 21.63], [2.84, 2.34, 21.71], [8.09, 0.8, 21.59], [1.43, 7.7, 21.7], [0.59, 4.61, 21.64], [-0.29, 1.55, 21.59], [5.02, 0.04, 21.64], [-1.65, 6.96, 21.65], [1.9, -0.73, 21.65], [2.22, -0.42, 24.78], [-2.12, 7.07, 24.79], [10.94, -0.4, 24.85], [-0.71, 4.6, 24.86], [0.74, 2.11, 24.89], [7.99, 4.53, 24.89], [8.05, -0.42, 24.88], [3.72, 7.06, 24.82], [5.12, -0.43, 24.79], [5.08, 4.54, 24.82], [6.55, 2.02, 24.86], [2.21, 4.63, 24.82], [9.46, 2.09, 21.52], [7.25, 4.42, 22.26], [6.34, 1.36, 22.24], [4.95, 6.73, 22.24], [4.17, 3.67, 22.25], [3.24, 0.52, 22.24], [8.54, -0.99, 22.25], [1.92, 5.88, 22.25], [1.03, 2.83, 22.27], [0.09, -0.24, 22.24], [-0.34, 8.26, 22.24], [-1.17, 5.15, 22.24], [-3.41, 7.49, 22.24], [-2.58, 7.25, 0.58], [0.36, 2.26, 0.58], [3.23, 7.24, 0.58], [6.13, 2.2, 0.58], [0.34, 5.6, 2.91], [3.23, 0.58, 2.91], [6.1, 5.58, 2.91], [9.02, 0.57, 2.92], [3.23, 3.93, 5.28], [0.35, 8.93, 5.27], [9.01, 3.92, 5.34], [6.11, 8.93, 5.29], [6.17, 2.22, 7.63], [3.23, 7.25, 7.71], [0.34, 2.33, 7.66], [-2.61, 7.26, 7.64], [8.84, 0.57, 10.1], [6.19, 5.7, 10.1], [3.2, 0.54, 12.02], [0.34, 5.46, 10.06], [9.45, 2.06, 14.36], [7.26, 4.38, 14.31], [6.37, 1.3, 14.32], [5.01, 6.69, 14.37], [4.11, 3.63, 14.37], [3.24, 0.54, 14.19], [8.57, -1.0, 14.39], [1.89, 5.92, 14.36], [1.0, 2.84, 14.32], [0.12, -0.26, 14.4], [-0.32, 8.24, 14.34], [-1.21, 5.13, 14.32], [-3.42, 7.44, 14.29], [-2.54, 3.87, 16.8], [6.8, 6.19, 16.74], [5.91, 3.12, 16.74], [4.56, 8.48, 16.79], [3.67, 5.42, 16.79], [2.79, 2.31, 16.73], [8.13, 0.8, 16.81], [1.45, 7.72, 16.77], [0.57, 4.64, 16.76], [-0.33, 1.57, 16.8], [5.0, 0.04, 16.73], [-1.66, 6.95, 16.74], [1.93, -0.75, 16.73], [9.46, 2.09, 19.34], [7.22, 4.43, 19.19], [6.32, 1.32, 19.18], [5.01, 6.7, 19.21], [4.13, 3.62, 19.19], [3.23, 0.54, 19.2], [8.54, -1.03, 19.2], [1.9, 5.92, 19.21], [1.06, 2.85, 19.19], [0.14, -0.26, 19.17], [-0.32, 8.25, 19.19], [-1.19, 5.18, 19.18], [-3.43, 7.47, 19.2], [3.97, 3.82, 12.3], [-0.07, 8.35, 12.27], [0.04, -0.48, 12.32], [-1.12, 9.74, 0.53], [0.33, 7.25, 0.52], [-3.99, 9.75, 0.54], [1.77, 4.76, 0.54], [3.24, 2.23, 0.54], [-1.11, 4.76, 0.58], [4.69, 9.75, 0.52], [6.1, 7.22, 0.54], [1.81, 9.74, 0.54], [7.54, 4.72, 0.57], [9.03, 2.22, 0.57], [4.67, 4.72, 0.52], [1.79, 8.08, 2.92], [3.23, 5.58, 2.93], [-1.11, 8.09, 2.92], [4.68, 3.07, 2.92], [6.12, 0.57, 2.91], [1.79, 3.09, 2.92], [-4.0, 8.08, 2.92], [-2.56, 5.58, 2.95], [4.67, 8.08, 2.93], [-1.1, 3.08, 2.95], [0.34, 0.58, 2.92], [7.56, 3.07, 2.94], [4.67, 6.42, 5.31], [6.12, 3.93, 5.3], [1.78, 6.42, 5.31], [7.57, 1.41, 5.28], [3.23, 8.93, 5.31], [4.68, 1.43, 5.27], [-1.1, 6.42, 5.3], [0.34, 3.94, 5.3], [7.54, 6.42, 5.3], [1.78, 1.43, 5.28], [-2.56, 8.93, 5.28], [10.45, 1.42, 5.3], [7.58, 4.75, 7.74], [9.01, 2.22, 7.69], [4.73, 4.73, 7.68], [10.46, -0.2, 7.7], [6.12, 7.3, 7.7], [7.53, -0.27, 7.69], [1.82, 4.74, 7.69], [3.26, 2.22, 7.65], [-1.12, 4.78, 7.69], [4.62, -0.23, 7.61], [0.31, 7.24, 7.65], [1.8, -0.18, 7.67], [-2.36, 3.44, 10.18], [0.39, 0.79, 9.94], [-4.1, 8.4, 10.01], [-2.53, 6.0, 10.38], [4.65, 8.18, 10.06], [4.75, 2.91, 9.88], [5.93, 0.45, 10.02], [2.06, 2.99, 10.05], [1.68, 8.03, 10.04], [3.31, 5.54, 10.07], [-1.27, 8.27, 9.83], [-2.54, 3.86, 14.87], [6.79, 6.17, 14.83], [5.9, 3.11, 14.83], [4.56, 8.48, 14.9], [3.67, 5.42, 14.89], [2.78, 2.31, 14.82], [8.12, 0.79, 14.88], [1.46, 7.72, 14.88], [0.58, 4.63, 14.86], [-0.32, 1.55, 14.88], [5.0, 0.04, 14.81], [-1.64, 6.94, 14.83], [1.93, -0.75, 14.82], [9.46, 2.08, 17.34], [7.22, 4.4, 17.28], [6.33, 1.32, 17.28], [5.02, 6.69, 17.31], [4.12, 3.61, 17.28], [3.24, 0.54, 17.3], [8.56, -1.02, 17.3], [1.9, 5.93, 17.31], [1.03, 2.85, 17.29], [0.14, -0.25, 17.26], [-0.33, 8.24, 17.28], [-1.2, 5.17, 17.29], [-3.43, 7.46, 17.29], [-2.56, 3.99, 19.68], [6.78, 6.22, 19.77], [5.9, 3.13, 19.74], [4.55, 8.49, 19.74], [3.68, 5.41, 19.73], [2.83, 2.34, 19.77], [8.04, 0.73, 19.68], [1.44, 7.7, 19.77], [0.58, 4.63, 19.75], [-0.21, 1.53, 19.68], [5.0, 0.03, 19.74], [-1.65, 6.97, 19.74], [1.91, -0.75, 19.74], [2.94, 8.87, 12.43], [7.21, 4.23, 12.36], [4.78, 6.65, 12.42], [-1.12, 4.9, 12.41], [-3.3, 7.56, 12.38], [6.32, 1.59, 12.36], [0.77, 2.68, 12.36], [9.59, 2.01, 12.43], [1.91, 6.17, 12.41]]}, "run_times": ["search for forms and paths on the learned potential PET-MAD (211 atoms): 8,062 s on 16 vCPUs (AMD EPYC).", "r²SCAN relaxations of forms, paths and saddles in the DFT code, 24 runs (107 to 211 atoms): 177 to 2,117 s each on 8 vCPUs (AMD EPYC, Intel Xeon).", "search for forms and paths on the learned potential PET-MAD, 6 runs (107 to 211 atoms): 4 to 563 s each on 8 vCPUs (AMD EPYC, Intel Xeon).", "r²SCAN single point, with a search for lower electronic states, in the DFT code, 17 runs (211 atoms): 654 to 1,899 s each on 16 vCPUs (AMD EPYC, Intel Xeon, Intel Xeon 6975P-C).", "PBEsol stresses of the perfect crystal, for its lattice, in the DFT code (4 atoms): 5 s on 16 vCPUs (AMD EPYC).", "PBEsol single point, with a search for lower electronic states, in the DFT code, 5 runs (211 to 212 atoms): 24 to 31 s each on one H100.", "RPBE stresses of the perfect crystal, for its lattice, in the DFT code (4 atoms): 5 s on 16 vCPUs (AMD EPYC).", "RPBE single point, with a search for lower electronic states, in the DFT code, 5 runs (211 to 212 atoms): 24 to 27 s each on one H100.", "r²SCAN single point, with a search for lower electronic states, in the DFT code (212 atoms): 38 s on one H100.", "r²SCAN single point, with a search for lower electronic states, in the DFT code, 9 runs (107 to 108 atoms): 312 to 865 s each on 8 vCPUs (AMD EPYC, Intel Xeon).", "PBEsol single point, with a search for lower electronic states, in the DFT code, 3 runs (107 to 108 atoms): 115 to 160 s each on 8 vCPUs (AMD EPYC, Intel Xeon).", "RPBE single point, with a search for lower electronic states, in the DFT code, 3 runs (107 to 108 atoms): 118 to 154 s each on 8 vCPUs (AMD EPYC)."]}